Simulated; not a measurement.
{"material": "P6₃/mmc Zr₂N₂S(0001) on F-43m LiZnN(110)", "family": "junctions of semiconductors and insulators", "design": {"substrate": "LiZnN", "film": "Zr2N2S", "fit": 1}, "method": "One abrupt interface between two stoichiometric slabs in vacuum, at 0 K, with the film strained to the substrate. Indices are on the axes of each space group's standard setting. Each crystal was relaxed beforehand in r²SCAN+rVV10 in VASP. The learned potential PET-MAD ranked its faces and endings, and with D3 chose the arrangement, and but for magnetic metals and some other magnets set the film's thinning and inner displacements and each slab's far face, which DFT holds as they are. r²SCAN+rVV10 in our DFT code (PAW, 480 eV, dipole correction) relaxed up to 6 Å on each side of the interface, and the same atoms of each slab alone, for up to three pairs of endings. The values are those of the pair with the highest work of separation less the cost of its two cuts, which is the potential's less what the bare slabs gain in DFT. Band edges are those of the unstrained bulk crystals in HSE06, plus any spin–orbit shift from r²SCAN in VASP, lined up by the atoms' potentials in each slab's middle, and followed to the interface along any field there.", "check_against_measurements": {"summary": "The valence offsets were compared with published measurements on 103 pairs, whatever face was measured, and the conduction offsets on 40, many of them derived from measured gaps. They were 0.91 and 0.93 eV off (root mean square). Half of the valence offsets were within 0.38 eV, but 19 missed by over 1 eV, and the worst by 3.9 eV. Sorted afterwards, those with a face that is said to be made neutral by a partly filled plane, or with a warning of a field, did no better than predicting no change, and those with a gap of over 6 eV were about 1.2 eV off. The work and the dipole are unchecked. About a fifth of the library was added after this comparison: most of its magnets, ordered alloys and semimetals, every crystal of over 24 atoms, and those with Pr, Nd or a noble gas.", "properties": {"valence offset": {"bar": "missed, with a mean error in a change of 0.92 eV, against a bar of 0.35 and 1.76 for predicting no change", "least_change_taken_as_resolved": "0.95 eV"}, "conduction offset": {"bar": "missed, with a mean error in a change of 0.70 eV, against a bar of 0.35 and 1.42 for predicting no change", "least_change_taken_as_resolved": "0.95 eV"}}}, "known_limit": "Our DFT code often warns that a k-mesh, which is shifted off Γ, lacks the crystal's symmetry. For 107 bulk crystals with that warning, the HSE06 gaps were within 0.1 eV of VASP's. Its effect on the slabs is untested.", "warnings": ["Nothing tests how far the two crystals would react in time, or whether this interface could be grown. Other faces, endings or oxygen contents can give very different values."], "substrate": {"formula": "LiZnN", "space_group": "F-43m", "lattice_lengths_A": [4.86, 4.86, 4.86], "face": "(110)", "cells_in_the_ending": 1, "outer_planes_before_relaxing": "LiZnN, LiZnN at 1.7 Å", "on_the_relaxed_bare_face": "each element's outermost atom lies at a depth of 0.0 Å for Li, 0.4 Å for N and 0.6 Å for Zn", "hse06_gap_eV": 1.9, "r2scan_rvv10_gap_without_spin_orbit_coupling_eV": 1.03, "spin_orbit_coupling_included": true, "bare_ionisation_energy_eV": 4.47, "bare_electron_affinity_eV": 2.57}, "film": {"formula": "Zr2N2S", "space_group": "P6_3/mmc", "lattice_lengths_A": [3.612, 3.612, 12.842], "face": "(0001)", "cells_in_the_ending": 1, "outer_planes_before_relaxing": "N, Zr at 0.4 Å, S at 2.3 Å", "on_the_relaxed_bare_face": "each element's outermost atom lies at a depth of 0.0 Å for N, 0.5 Å for Zr and 2.4 Å for S", "note": "The lattice lengths are the unstrained crystal's, and the bare levels the strained film's.", "hse06_gap_eV": 1.43, "r2scan_rvv10_gap_without_spin_orbit_coupling_eV": 0.88, "spin_orbit_coupling_included": true, "bare_ionisation_energy_eV": 5.72, "bare_electron_affinity_eV": 4.29}, "fit": "6 cells of Zr₂N₂S(0001) on 4 of LiZnN(110), with [11-20] along [1-10], in 66.8 Å² and 276 atoms; the film is strained by +3.6% and −4.9% in the plane and +0.7% along its normal", "values": {"valence_offset_eV": 0.68, "conduction_offset_eV": 0.22, "work_of_separation_J_per_m2": 1.47, "shortest_distance_across_A": 1.94, "interface_dipole_eV": 1.94, "alignment": "staggered (type II), with the lower conduction edge in LiZnN and the higher valence edge in Zr₂N₂S"}, "standard_errors": {}, "definitions": {"valence_offset_eV": "The film's valence edge less the substrate's.", "conduction_offset_eV": "The film's conduction edge less the substrate's.", "work_of_separation_J_per_m2": "The energy to part the interface into two relaxed slabs, with the film still strained.", "shortest_distance_across_A": "The shortest distance between an atom of the substrate and one of the film.", "interface_dipole_eV": "How far joining raises the film's levels against the substrate's, from where a common vacuum level puts them."}, "search": ["the learned potential PET-MAD, with D3's dispersion, relaxed 32 placings, and has a work of separation of 1.62 J/m² for this one", "LiZnN ends, before relaxing and in one cell of its face, in LiZnN, LiZnN at 1.7 Å", "Zr₂N₂S ends, before relaxing and in one cell of its face, in N, Zr at 0.4 Å, S at 2.3 Å"], "other_endings": [], "bonding": "shortest distance across 1.94 Å (N–Li, the film's atom first); contacts within 1.17 times their covalent radii and 0.7 Å of both atoms' shortest: N–Li 6.0 per nm² at 1.94–2.01 Å, N–Zn 6.0 per nm² at 2.02–2.16 Å, Zr–N 6.0 per nm² at 2.22–2.28 Å, Zr–Li 3.0 per nm² at 2.69 Å", "structure": {"cell_A": [[3.436, 0.0, 0.0], [0.0, 19.439, 0.0], [0.0, 0.0, 60.48]], "symbols": "Li Zn N Li Zn N Li Zn N Li Zn N Li Zn N Li Zn N Li Zn N Li Zn N Li Zn N Li Zn N Li Zn N Li Zn N Li Zn N Li Zn N Li Zn N Li Zn N Li Zn N Li Zn N Li Zn N Li Zn N Li Zn N Li Zn N Li Zn N Li Zn N Li Zn N Li Zn N Li Zn N Li Zn N Li Zn N Li Zn N Li Zn N Li Zn N Li Zn N Li Zn N Li Zn N Li Zn N Li Zn N Li Zn N Li Zn N Li Zn N Li Zn N Li Zn N Li Zn N Li Zn N Li Zn N Li Zn N Li Zn N Li Zn N Li Zn N Li Zn N Li Zn N Li Zn N N Zr S Zr N N Zr S Zr N N Zr S Zr N N Zr S Zr N N Zr S Zr N N Zr S Zr N N Zr S Zr N N Zr S Zr N N Zr S Zr N N Zr S Zr N N Zr S Zr N N Zr S Zr N N Zr S Zr N N Zr S Zr N N Zr S Zr N N Zr S Zr N N Zr S Zr N N Zr S Zr N N Zr S Zr N N Zr S Zr N N Zr S Zr N N Zr S Zr N N Zr S Zr N N Zr S Zr N", "substrate_atoms": 156, "positions_from_the_learned_potential_A": [[3.43, 0.0, 6.74], [0.0, 2.65, 7.26], [1.72, 3.62, 7.1], [1.72, 2.38, 8.84], [1.72, 4.84, 8.7], [0.0, 1.21, 8.72], [3.44, 4.86, 10.46], [0.0, 2.45, 10.5], [1.72, 3.65, 10.49], [1.72, 2.43, 12.18], [1.72, 0.0, 12.18], [3.44, 1.21, 12.18], [0.0, 0.0, 13.9], [0.0, 2.43, 13.9], [1.72, 3.64, 13.9], [1.72, 2.43, 15.62], [1.72, 0.0, 15.62], [0.0, 1.21, 15.62], [3.44, 0.0, 17.34], [0.0, 2.43, 17.34], [1.72, 3.64, 17.34], [1.72, 2.43, 19.05], [1.72, 0.0, 19.05], [0.0, 1.21, 19.05], [0.0, 0.0, 20.77], [3.44, 2.43, 20.77], [1.72, 3.64, 20.77], [1.72, 2.43, 22.49], [1.72, 4.86, 22.49], [3.44, 1.21, 22.49], [3.44, 19.43, 24.15], [3.38, 2.46, 24.17], [1.67, 3.69, 24.23], [1.57, 2.42, 25.84], [1.74, 0.02, 25.78], [3.38, 1.2, 25.79], [0.14, 0.01, 27.41], [3.18, 2.27, 27.53], [1.43, 3.38, 27.62], [3.43, 4.86, 6.74], [0.0, 7.51, 7.26], [1.72, 8.48, 7.1], [1.72, 7.24, 8.84], [1.72, 9.7, 8.7], [0.0, 6.07, 8.72], [3.44, 9.72, 10.46], [0.0, 7.31, 10.5], [1.72, 8.51, 10.49], [1.72, 7.29, 12.18], [1.72, 4.86, 12.18], [3.44, 6.07, 12.18], [0.0, 4.86, 13.9], [0.0, 7.29, 13.9], [1.72, 8.5, 13.9], [1.72, 7.29, 15.62], [1.72, 4.86, 15.62], [0.0, 6.07, 15.62], [3.44, 4.86, 17.34], [0.0, 7.29, 17.34], [1.72, 8.5, 17.34], [1.72, 7.29, 19.05], [1.72, 4.86, 19.05], [0.0, 6.07, 19.05], [0.0, 4.86, 20.77], [3.44, 7.29, 20.77], [1.72, 8.5, 20.77], [1.72, 7.29, 22.49], [1.72, 9.72, 22.49], [3.44, 6.07, 22.49], [3.38, 4.86, 24.26], [3.43, 7.27, 24.22], [1.72, 8.46, 24.17], [1.73, 7.29, 25.97], [1.59, 4.83, 26.05], [3.36, 6.07, 26.09], [3.22, 4.68, 27.84], [0.09, 7.38, 27.7], [1.67, 8.69, 27.52], [3.43, 9.72, 6.74], [0.0, 12.37, 7.26], [1.72, 13.34, 7.1], [1.72, 12.1, 8.84], [1.72, 14.56, 8.7], [0.0, 10.93, 8.72], [3.44, 14.58, 10.46], [0.0, 12.17, 10.5], [1.72, 13.36, 10.49], [1.72, 12.15, 12.18], [1.72, 9.72, 12.18], [3.44, 10.93, 12.18], [0.0, 9.72, 13.9], [0.0, 12.15, 13.9], [1.72, 13.36, 13.9], [1.72, 12.15, 15.62], [1.72, 9.72, 15.62], [0.0, 10.93, 15.62], [3.44, 9.72, 17.34], [0.0, 12.15, 17.34], [1.72, 13.36, 17.34], [1.72, 12.15, 19.05], [1.72, 9.72, 19.05], [0.0, 10.93, 19.05], [0.0, 9.72, 20.77], [3.44, 12.15, 20.77], [1.72, 13.36, 20.77], [1.72, 12.15, 22.49], [1.72, 14.58, 22.49], [3.44, 10.93, 22.49], [0.0, 9.71, 24.15], [0.06, 12.18, 24.17], [1.77, 13.41, 24.23], [1.87, 12.13, 25.83], [1.7, 9.74, 25.78], [0.06, 10.92, 25.79], [3.3, 9.73, 27.42], [0.26, 11.99, 27.53], [2.01, 13.1, 27.62], [3.43, 14.58, 6.74], [0.0, 17.23, 7.26], [1.72, 18.2, 7.1], [1.72, 16.96, 8.84], [1.72, 19.42, 8.7], [0.0, 15.79, 8.72], [3.44, 0.0, 10.46], [0.0, 17.03, 10.5], [1.72, 18.22, 10.49], [1.72, 17.01, 12.18], [1.72, 14.58, 12.18], [3.44, 15.79, 12.18], [0.0, 14.58, 13.9], [0.0, 17.01, 13.9], [1.72, 18.22, 13.9], [1.72, 17.01, 15.62], [1.72, 14.58, 15.62], [0.0, 15.79, 15.62], [3.44, 14.58, 17.34], [0.0, 17.01, 17.34], [1.72, 18.22, 17.34], [1.72, 17.01, 19.05], [1.72, 14.58, 19.05], [0.0, 15.79, 19.05], [0.0, 14.58, 20.77], [3.44, 17.01, 20.77], [1.72, 18.22, 20.77], [1.72, 17.01, 22.49], [1.72, 19.44, 22.49], [3.44, 15.79, 22.49], [0.06, 14.58, 24.26], [0.0, 16.99, 24.22], [1.72, 18.18, 24.17], [1.7, 17.02, 25.96], [1.84, 14.55, 26.05], [0.08, 15.79, 26.08], [0.23, 14.4, 27.84], [3.35, 17.09, 27.7], [1.77, 18.41, 27.52], [0.87, 3.12, 53.74], [2.59, 4.23, 53.19], [2.58, 2.02, 51.31], [2.58, 4.24, 49.4], [0.86, 3.1, 48.96], [2.58, 4.28, 47.22], [0.87, 3.14, 46.77], [2.58, 2.12, 44.86], [0.86, 3.14, 42.95], [2.58, 4.29, 42.5], [0.86, 3.1, 40.76], [2.58, 4.25, 40.3], [2.58, 2.02, 38.4], [2.58, 4.24, 36.49], [0.86, 3.1, 36.03], [2.59, 4.28, 34.33], [0.87, 3.14, 33.83], [2.54, 2.12, 31.88], [1.12, 3.18, 29.85], [2.88, 4.38, 29.72], [2.59, 6.36, 53.74], [0.87, 7.47, 53.19], [0.86, 5.26, 51.31], [0.87, 7.48, 49.4], [2.58, 6.34, 48.96], [0.87, 7.52, 47.22], [2.58, 6.38, 46.77], [0.87, 5.36, 44.86], [2.58, 6.38, 42.95], [0.87, 7.53, 42.5], [2.58, 6.34, 40.76], [0.87, 7.49, 40.3], [0.87, 5.26, 38.4], [0.87, 7.48, 36.49], [2.58, 6.34, 36.03], [0.88, 7.55, 34.31], [2.6, 6.39, 33.91], [0.92, 5.32, 32.14], [2.64, 6.31, 30.41], [0.88, 7.2, 29.58], [0.87, 9.6, 53.74], [2.59, 10.71, 53.19], [2.58, 8.5, 51.31], [2.58, 10.72, 49.4], [0.86, 9.58, 48.96], [2.58, 10.76, 47.22], [0.87, 9.62, 46.77], [2.58, 8.6, 44.86], [0.86, 9.62, 42.95], [2.58, 10.77, 42.5], [0.86, 9.58, 40.76], [2.58, 10.73, 40.3], [2.58, 8.5, 38.4], [2.58, 10.72, 36.49], [0.86, 9.58, 36.03], [2.6, 10.76, 34.28], [0.89, 9.64, 33.8], [2.64, 8.62, 31.86], [1.41, 9.44, 29.59], [3.16, 10.69, 29.17], [2.59, 12.84, 53.74], [0.87, 13.95, 53.19], [0.86, 11.74, 51.31], [0.87, 13.96, 49.4], [2.58, 12.82, 48.96], [0.87, 14.0, 47.22], [2.58, 12.86, 46.77], [0.87, 11.84, 44.86], [2.58, 12.86, 42.95], [0.87, 14.01, 42.5], [2.58, 12.82, 40.76], [0.87, 13.96, 40.3], [0.87, 11.74, 38.4], [0.87, 13.96, 36.49], [2.58, 12.82, 36.03], [0.86, 13.99, 34.32], [2.58, 12.85, 33.83], [0.9, 11.84, 31.88], [2.32, 12.9, 29.84], [0.56, 14.1, 29.71], [0.87, 16.08, 53.74], [2.59, 17.19, 53.19], [2.58, 14.98, 51.31], [2.58, 17.2, 49.4], [0.86, 16.06, 48.96], [2.58, 17.24, 47.22], [0.87, 16.1, 46.77], [2.58, 15.08, 44.86], [0.86, 16.1, 42.95], [2.58, 17.25, 42.5], [0.86, 16.06, 40.76], [2.58, 17.2, 40.3], [2.58, 14.98, 38.4], [2.58, 17.2, 36.49], [0.86, 16.06, 36.03], [2.57, 17.27, 34.31], [0.85, 16.11, 33.91], [2.52, 15.03, 32.14], [0.81, 16.03, 30.41], [2.57, 16.92, 29.58], [2.59, 19.32, 53.74], [0.87, 0.99, 53.19], [0.86, 18.22, 51.31], [0.87, 1.0, 49.4], [2.58, 19.3, 48.96], [0.87, 1.04, 47.22], [2.58, 19.34, 46.77], [0.87, 18.32, 44.86], [2.58, 19.34, 42.95], [0.87, 1.05, 42.5], [2.58, 19.3, 40.76], [0.87, 1.01, 40.3], [0.87, 18.22, 38.4], [0.87, 1.0, 36.49], [2.58, 19.3, 36.03], [0.84, 1.04, 34.28], [2.56, 19.36, 33.8], [0.81, 18.34, 31.86], [2.02, 19.16, 29.59], [0.27, 0.97, 29.17]], "relaxed_positions_A": [[3.43, 0.0, 6.74], [0.0, 2.65, 7.26], [1.72, 3.62, 7.1], [1.72, 2.38, 8.84], [1.72, 4.84, 8.7], [0.0, 1.21, 8.72], [3.44, 4.86, 10.46], [0.0, 2.45, 10.5], [1.72, 3.65, 10.49], [1.72, 2.43, 12.18], [1.72, 0.0, 12.18], [3.44, 1.21, 12.18], [0.0, 0.0, 13.9], [0.0, 2.43, 13.9], [1.72, 3.64, 13.9], [1.72, 2.43, 15.62], [1.72, 0.0, 15.62], [0.0, 1.21, 15.62], [3.44, 0.0, 17.34], [0.0, 2.43, 17.34], [1.72, 3.64, 17.34], [1.72, 2.43, 19.05], [1.72, 0.0, 19.05], [0.0, 1.21, 19.05], [0.0, 0.0, 20.77], [3.44, 2.43, 20.77], [1.72, 3.64, 20.77], [1.72, 2.43, 22.49], [1.72, 4.86, 22.49], [3.44, 1.21, 22.49], [3.44, 19.44, 24.15], [3.37, 2.46, 24.18], [1.66, 3.68, 24.23], [1.55, 2.42, 25.85], [1.74, 0.03, 25.8], [3.38, 1.2, 25.79], [0.14, 0.0, 27.42], [3.16, 2.26, 27.55], [1.42, 3.38, 27.63], [3.43, 4.86, 6.74], [0.0, 7.51, 7.26], [1.72, 8.48, 7.1], [1.72, 7.24, 8.84], [1.72, 9.7, 8.7], [0.0, 6.07, 8.72], [3.44, 9.72, 10.46], [0.0, 7.31, 10.5], [1.72, 8.51, 10.49], [1.72, 7.29, 12.18], [1.72, 4.86, 12.18], [3.44, 6.07, 12.18], [0.0, 4.86, 13.9], [0.0, 7.29, 13.9], [1.72, 8.5, 13.9], [1.72, 7.29, 15.62], [1.72, 4.86, 15.62], [0.0, 6.07, 15.62], [3.44, 4.86, 17.34], [0.0, 7.29, 17.34], [1.72, 8.5, 17.34], [1.72, 7.29, 19.05], [1.72, 4.86, 19.05], [0.0, 6.07, 19.05], [0.0, 4.86, 20.77], [3.44, 7.29, 20.77], [1.72, 8.5, 20.77], [1.72, 7.29, 22.49], [1.72, 9.72, 22.49], [3.44, 6.07, 22.49], [3.37, 4.87, 24.27], [3.44, 7.28, 24.22], [1.72, 8.46, 24.18], [1.75, 7.31, 25.98], [1.59, 4.83, 26.07], [3.36, 6.07, 26.08], [3.21, 4.68, 27.85], [0.1, 7.37, 27.72], [1.67, 8.69, 27.53], [3.43, 9.72, 6.74], [0.0, 12.37, 7.26], [1.72, 13.34, 7.1], [1.72, 12.1, 8.84], [1.72, 14.56, 8.7], [0.0, 10.93, 8.72], [3.44, 14.58, 10.46], [0.0, 12.17, 10.5], [1.72, 13.36, 10.49], [1.72, 12.15, 12.18], [1.72, 9.72, 12.18], [3.44, 10.93, 12.18], [0.0, 9.72, 13.9], [0.0, 12.15, 13.9], [1.72, 13.36, 13.9], [1.72, 12.15, 15.62], [1.72, 9.72, 15.62], [0.0, 10.93, 15.62], [3.44, 9.72, 17.34], [0.0, 12.15, 17.34], [1.72, 13.36, 17.34], [1.72, 12.15, 19.05], [1.72, 9.72, 19.05], [0.0, 10.93, 19.05], [0.0, 9.72, 20.77], [3.44, 12.15, 20.77], [1.72, 13.36, 20.77], [1.72, 12.15, 22.49], [1.72, 14.58, 22.49], [3.44, 10.93, 22.49], [-0.0, 9.72, 24.15], [0.07, 12.18, 24.18], [1.77, 13.4, 24.23], [1.88, 12.14, 25.85], [1.7, 9.75, 25.8], [0.06, 10.92, 25.79], [3.3, 9.72, 27.42], [0.27, 11.98, 27.55], [2.02, 13.1, 27.63], [3.43, 14.58, 6.74], [0.0, 17.23, 7.26], [1.72, 18.2, 7.1], [1.72, 16.96, 8.84], [1.72, 19.42, 8.7], [0.0, 15.79, 8.72], [3.44, 0.0, 10.46], [0.0, 17.03, 10.5], [1.72, 18.22, 10.49], [1.72, 17.01, 12.18], [1.72, 14.58, 12.18], [3.44, 15.79, 12.18], [0.0, 14.58, 13.9], [0.0, 17.01, 13.9], [1.72, 18.22, 13.9], [1.72, 17.01, 15.62], [1.72, 14.58, 15.62], [0.0, 15.79, 15.62], [3.44, 14.58, 17.34], [0.0, 17.01, 17.34], [1.72, 18.22, 17.34], [1.72, 17.01, 19.05], [1.72, 14.58, 19.05], [0.0, 15.79, 19.05], [0.0, 14.58, 20.77], [3.44, 17.01, 20.77], [1.72, 18.22, 20.77], [1.72, 17.01, 22.49], [1.72, 19.44, 22.49], [3.44, 15.79, 22.49], [0.06, 14.59, 24.27], [0.0, 17.0, 24.22], [1.72, 18.18, 24.18], [1.69, 17.03, 25.98], [1.85, 14.55, 26.07], [0.08, 15.79, 26.08], [0.23, 14.4, 27.85], [3.34, 17.09, 27.72], [1.76, 18.41, 27.53], [0.86, 3.11, 53.78], [2.58, 4.22, 53.24], [2.58, 2.02, 51.35], [2.58, 4.23, 49.45], [0.86, 3.1, 49.01], [2.58, 4.28, 47.26], [0.86, 3.14, 46.81], [2.58, 2.12, 44.9], [0.86, 3.14, 43.0], [2.58, 4.28, 42.54], [0.86, 3.1, 40.8], [2.58, 4.24, 40.35], [2.58, 2.02, 38.44], [2.58, 4.24, 36.53], [0.86, 3.1, 36.08], [2.59, 4.27, 34.36], [0.87, 3.14, 33.87], [2.55, 2.12, 31.88], [1.09, 3.19, 29.89], [2.85, 4.39, 29.73], [2.58, 6.35, 53.78], [0.86, 7.46, 53.24], [0.86, 5.26, 51.35], [0.86, 7.47, 49.45], [2.58, 6.34, 49.01], [0.86, 7.52, 47.26], [2.58, 6.38, 46.81], [0.86, 5.36, 44.9], [2.58, 6.38, 43.0], [0.86, 7.52, 42.54], [2.58, 6.34, 40.8], [0.86, 7.48, 40.35], [0.86, 5.26, 38.44], [0.86, 7.48, 36.53], [2.58, 6.34, 36.08], [0.87, 7.55, 34.34], [2.59, 6.39, 33.94], [0.91, 5.31, 32.15], [2.61, 6.31, 30.42], [0.85, 7.22, 29.6], [0.86, 9.59, 53.78], [2.58, 10.7, 53.24], [2.58, 8.5, 51.35], [2.58, 10.71, 49.45], [0.86, 9.58, 49.01], [2.58, 10.76, 47.26], [0.86, 9.62, 46.81], [2.58, 8.6, 44.9], [0.86, 9.62, 43.0], [2.58, 10.76, 42.54], [0.86, 9.58, 40.8], [2.58, 10.72, 40.35], [2.58, 8.5, 38.44], [2.58, 10.72, 36.53], [0.86, 9.58, 36.08], [2.59, 10.76, 34.31], [0.88, 9.64, 33.84], [2.62, 8.63, 31.88], [1.41, 9.46, 29.6], [3.16, 10.69, 29.18], [2.58, 12.83, 53.78], [0.86, 13.94, 53.24], [0.86, 11.74, 51.35], [0.86, 13.95, 49.45], [2.58, 12.81, 49.01], [0.86, 14.0, 47.26], [2.58, 12.86, 46.81], [0.86, 11.84, 44.9], [2.58, 12.86, 43.0], [0.86, 14.0, 42.54], [2.58, 12.82, 40.8], [0.86, 13.96, 40.35], [0.86, 11.74, 38.44], [0.86, 13.96, 36.53], [2.58, 12.81, 36.08], [0.85, 13.99, 34.36], [2.57, 12.86, 33.87], [0.89, 11.84, 31.88], [2.35, 12.91, 29.89], [0.59, 14.11, 29.73], [0.86, 16.07, 53.78], [2.58, 17.18, 53.24], [2.58, 14.98, 51.35], [2.58, 17.19, 49.45], [0.86, 16.05, 49.01], [2.58, 17.24, 47.26], [0.86, 16.1, 46.81], [2.58, 15.08, 44.9], [0.86, 16.1, 43.0], [2.58, 17.24, 42.54], [0.86, 16.06, 40.8], [2.58, 17.2, 40.35], [2.58, 14.98, 38.44], [2.58, 17.2, 36.53], [0.86, 16.05, 36.08], [2.57, 17.27, 34.34], [0.85, 16.11, 33.94], [2.53, 15.03, 32.15], [0.82, 16.03, 30.42], [2.59, 16.94, 29.6], [2.58, 19.31, 53.78], [0.86, 0.98, 53.24], [0.86, 18.22, 51.35], [0.86, 0.99, 49.45], [2.58, 19.29, 49.01], [0.86, 1.04, 47.26], [2.58, 19.34, 46.81], [0.86, 18.32, 44.9], [2.58, 19.34, 43.0], [0.86, 1.04, 42.54], [2.58, 19.3, 40.8], [0.86, 1.0, 40.35], [0.86, 18.22, 38.44], [0.86, 1.0, 36.53], [2.58, 19.29, 36.08], [0.85, 1.04, 34.31], [2.56, 19.36, 33.84], [0.82, 18.35, 31.88], [2.02, 19.18, 29.6], [0.27, 0.97, 29.18]], "largest_force_eV_per_A": 0.007}, "run_times": ["structure search with the learned potential PET-MAD and D3 (276 atoms): 571 s on 16 vCPUs (AMD EPYC).", "r²SCAN+rVV10 potentials and edges of a bulk crystal in our DFT code, 2 runs (3 to 10 atoms): 3 to 8 s each on 16 vCPUs (AMD EPYC).", "HSE06 band edges of a bulk crystal in our DFT code, 2 runs (3 to 10 atoms): 5 to 9 s each on 16 vCPUs (AMD EPYC).", "r²SCAN+rVV10 relaxation of a slab in our DFT code (276 atoms): 2,052 s on 60 vCPUs (Intel Xeon).", "r²SCAN+rVV10 single point of a slab in our DFT code (276 atoms): 558 s on 60 vCPUs (Intel Xeon).", "r²SCAN+rVV10 relaxation of a slab in our DFT code, 2 runs (120 to 156 atoms): 204 to 240 s each on 16 vCPUs (Intel Xeon).", "r²SCAN+rVV10 single point of a slab in our DFT code, 2 runs (120 to 156 atoms): 79 to 97 s each on 16 vCPUs (AMD EPYC, Intel Xeon)."]}